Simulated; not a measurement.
{"material": "P6₃/mmc Ti₂AlC(0001) on P-1 In₄Sn₃O₁₂(001)", "family": "metals on semiconductors and insulators", "design": {"substrate": "In4Sn3O12", "film": "Ti2AlC", "fit": 1}, "method": "One abrupt interface between two stoichiometric slabs in vacuum, at 0 K, with the film strained to the substrate. Indices are on the axes of each space group's standard setting. Each crystal was relaxed beforehand in r²SCAN+rVV10 in VASP. The learned potential PET-MAD ranked its faces and endings, and with D3 chose the arrangement, and but for magnetic metals and some other magnets set the film's thinning and inner displacements and each slab's far face, which DFT holds as they are. r²SCAN+rVV10 in our DFT code (PAW, 480 eV, dipole correction) relaxed up to 6 Å on each side of the interface, and the same atoms of each slab alone, for up to three pairs of endings. The values are those of the pair with the highest work of separation less the cost of its two cuts, which is the potential's less what the bare slabs gain in DFT. Band edges are those of the unstrained bulk crystals in HSE06, plus any spin–orbit shift from r²SCAN in VASP, lined up by the atoms' potentials in each slab's middle, and followed to the interface along any field there.", "check_against_measurements": {"summary": "The barriers were compared with published measurements on 249 pairs, whatever face was measured and with a pair's two barriers related by its measured gap, and were 0.45 eV off for electrons and 0.53 for holes (root mean square), with the largest misses on wide gaps. Their differences between two substrates under one metal beat predicting none, though for electrons only narrowly without the gaps of over 5 eV, but those between two metals on one substrate didn't: they were 0.44 eV off against 0.38, though 70% of those measured at 0.2 eV or more had the right sign. The works were compared with those of 62 pairs, mostly from liquid drops on ceramics or glass and then raised by 28% (the median by which the solid metals' calculated surface energies exceed their liquids' measured surface tensions), and were 0.76 J/m² too high on average, most of all on nitrides, SiC and diamond, and their differences were worse than predicting none (1.04 against 0.54 J/m²). The dipole is unchecked. Where two metals' barriers were calculated to differ by 0.65 eV or more, the measured difference was typically a third of that, so a ranking of metals is the calculation's, and may not hold in real contacts. The 25 electron barriers that were calculated at 0.6 eV or less, with 1.5 eV or more for holes, were 0.5 eV too low on average. About a fifth of the library was added after this comparison: most of its magnets, ordered alloys and semimetals, every crystal of over 24 atoms, and those with Pr, Nd or a noble gas. Eleven electron barriers with those metals, seven of them Cr's, were then 0.77 eV off, or 0.43 without Cr on BN, which was 2.2 eV too low. Three more were stopped unfinished.", "properties": {"electron barrier": {"bar": "missed, with an error in a change of substrate of 0.63 eV, against a bar of 0.40 and 1.31 for predicting no change", "least_change_taken_as_resolved": "0.65 eV"}, "hole barrier": {"bar": "missed, with an error in a change of substrate of 0.80 eV, against a bar of 0.40 and 1.71 for predicting no change", "least_change_taken_as_resolved": "0.8 eV"}}, "failed": {"a barrier's change between two metals on one substrate": "an error of 0.44 eV, against a bar of 0.40 and 0.38 for predicting no change", "work of separation": "an error in a change of 1.04 J/m², against a bar of 0.45 and 0.54 for predicting no change"}}, "known_limit": "Against measurements of liquid metals on crystals with a gap, this method's works of separation did worse than predicting no change. They are those of ideal, clean faces, and can be many times the measured ones, above all on diamond, SiC and nitrides.", "warnings": ["Only those faces of In₄Sn₃O₁₂ that have small cells were tried, so it may have one of lower energy.", "In₄Sn₃O₁₂ is an ordered cell, which stands for a crystal whose mixed atoms are usually disordered.", "Nothing tests how far the two crystals would react in time, or whether this interface could be grown. Other faces, endings or oxygen contents can give very different values."], "caution": "Some of these results are doubtful; see the notes after them.", "substrate": {"formula": "In4Sn3O12", "space_group": "P-1", "lattice_lengths_A": [6.178, 6.266, 12.492], "face": "(001)", "cells_in_the_ending": 1, "outer_planes_before_relaxing": "InO, O at 0.5 Å, SnO at 1.3 Å, InO₂ at 1.9 Å (the cut goes through a plane of InO₂, and leaves it partly filled, with InO)", "on_the_relaxed_bare_face": "each element's outermost atom lies at a depth of 0.0 Å for O, 0.6 Å for In and 1.4 Å for Sn", "hse06_gap_eV": 2.78, "r2scan_rvv10_gap_without_spin_orbit_coupling_eV": 1.78, "spin_orbit_coupling_included": true, "bare_ionisation_energy_eV": 8.51, "bare_electron_affinity_eV": 5.73}, "film": {"formula": "Ti2AlC", "space_group": "P6_3/mmc", "lattice_lengths_A": [3.052, 3.052, 13.682], "face": "(0001)", "cells_in_the_ending": 1, "outer_planes_before_relaxing": "Ti, C at 1.1 Å, Ti at 2.3 Å", "on_the_relaxed_bare_face": "each element's outermost atom lies at a depth of 0.0 Å for Ti, 1.1 Å for C and 4.5 Å for Al", "note": "The lattice lengths are the unstrained crystal's, and the bare levels the strained film's.", "bare_work_function_eV": 4.81}, "fit": "14 cells of Ti₂AlC(0001) on 3 of In₄Sn₃O₁₂(001), with [1-210] along [100], in 114.6 Å² and 340 atoms; the film is strained by +4.9% and −3.2% in the plane and −0.2% along its normal", "values": {"electron_barrier_eV": -0.71, "hole_barrier_eV": 3.49, "work_of_separation_J_per_m2": 4.91, "shortest_distance_across_A": 1.98, "interface_dipole_eV": -0.21}, "standard_errors": {"work_of_separation_J_per_m2": 0.08, "electron_barrier_eV": 0.71, "hole_barrier_eV": 0.71, "interface_dipole_eV": 0.74, "shortest_distance_across_A": 0.01}, "definitions": {"electron_barrier_eV": "The substrate's conduction edge less the Fermi level.", "hole_barrier_eV": "The Fermi level less the substrate's valence edge.", "work_of_separation_J_per_m2": "The energy to part the interface into two relaxed slabs, with the film still strained.", "shortest_distance_across_A": "The shortest distance between an atom of the substrate and one of the film.", "interface_dipole_eV": "How far joining raises the film's levels against the substrate's, from where a common vacuum level puts them.", "standard_errors": "Rough allowances for tied endings, a field in a slab, charge in r²SCAN's bands or a semimetal's gap on the k-mesh. They aren't statistical, and leave out the method's own error."}, "search": ["the learned potential PET-MAD, with D3's dispersion, relaxed 96 placings of 6 pairs of endings, and has a work of separation of 5.16 J/m² for this one", "In₄Sn₃O₁₂ ends, before relaxing and in one cell of its face, in InO, O at 0.5 Å, SnO at 1.3 Å, InO₂ at 1.9 Å (the cut goes through a plane of InO₂, and leaves it partly filled, with InO)", "Ti₂AlC ends, before relaxing and in one cell of its face, in Ti, C at 1.1 Å, Ti at 2.3 Å"], "other_endings": ["in the same DFT with In₄Sn₃O₁₂ ending in InO₂, SnO at 0.7 Å, O at 1.5 Å, InO at 1.9 Å, which ranks 0.18 J/m² behind: electron barrier −0.88 eV, hole barrier 3.66 eV, dipole +0.20 eV and work of separation 4.74 J/m², with a bare ionisation energy of 8.27 eV for In₄Sn₃O₁₂ and Ti–O nearest across (its joined cell's furthest atom, of O, moved 2.37 Å; less sure, for charge in r²SCAN's own bands, a negative barrier, a rearranged joined cell and the start of a reaction or of mixing)", "in the same DFT with In₄Sn₃O₁₂ ending in SnO₂, InO at 0.6 Å, O at 1.4 Å, InO at 1.9 Å, which ranks 0.25 J/m² behind: electron barrier −0.70 eV, hole barrier 3.48 eV, dipole +0.12 eV and work of separation 4.53 J/m², with a bare ionisation energy of 8.17 eV for In₄Sn₃O₁₂ and Ti–O nearest across (its joined cell's furthest atom, of O, moved 2.82 Å; less sure, for charge in r²SCAN's own bands, a negative barrier, a rearranged joined cell and the start of a reaction or of mixing)", "another pair of endings ties with the first, in this ranking or in the potential's alone, so its values could have come first"], "bonding": "shortest distance across 1.98 Å (Ti–O, the film's atom first); contacts within 1.17 times their covalent radii and 0.7 Å of both atoms' shortest: Ti–O 23.6 per nm² at 1.98–2.25 Å, Ti–In 0.9 per nm² at 2.67 Å", "structure": {"cell_A": [[6.178, 0.0, 0.0], [-3.033, 18.551, 0.0], [0.0, 0.0, 50.4]], "symbols": "O Sn O O In O In O Sn O O O O Sn O In O In O O Sn O O In O O Sn In O O O O In Sn O O In O O Sn O O In O In O Sn O O O O Sn O In O In O O Sn O O In O O Sn In O O O O In Sn O O In O O Sn O O In O In O Sn O O O O Sn O In O In O O Sn O O In O O Sn In O O O O In Sn O O In O O Sn O O In O In O Sn O O O O Sn O In O In O O Sn O O In O O Sn In O O O O In Sn O O In O O Sn O O In O In O Sn O O O O Sn O In O In O O Sn O O In O O Sn In O O O O In Sn O O In O O Sn O O In O In O Sn O O O O Sn O In O In O O Sn O O In O O Sn In O O O O In Sn O O In O Al Ti C Ti Al Ti C Ti Al Ti C Ti Al Ti C Ti Al Ti C Ti Al Ti C Ti Al Ti C Ti Al Ti C Ti Al Ti C Ti Al Ti C Ti Al Ti C Ti Al Ti C Ti Al Ti C Ti Al Ti C Ti Al Ti C Ti Al Ti C Ti Al Ti C Ti Al Ti C Ti Al Ti C Ti Al Ti C Ti Al Ti C Ti Al Ti C Ti Al Ti C Ti Al Ti C Ti Al Ti C Ti Al Ti C Ti Al Ti C Ti Al Ti C Ti", "substrate_atoms": 228, "positions_from_the_learned_potential_A": [[3.1, 6.32, 6.68], [4.19, 1.91, 7.42], [4.8, 3.78, 7.57], [2.31, 2.6, 7.45], [2.4, 4.72, 7.86], [0.56, 5.73, 8.23], [1.3, 1.47, 9.02], [5.33, 1.6, 9.06], [-0.6, 4.45, 9.42], [3.56, 5.1, 9.58], [1.19, 3.54, 9.68], [2.89, 1.54, 10.54], [0.52, 0.04, 10.65], [4.7, 0.65, 10.77], [4.91, 3.48, 11.17], [2.75, 3.62, 11.23], [2.52, 5.56, 12.02], [1.68, 0.57, 12.32], [1.41, 2.71, 12.59], [5.31, 1.21, 12.66], [-0.5, 3.19, 13.1], [-0.28, 5.2, 13.48], [3.74, 3.56, 13.72], [3.54, 5.77, 13.91], [2.71, 0.82, 14.23], [0.32, 2.93, 14.98], [2.4, 2.67, 15.04], [0.42, 5.59, 15.52], [2.31, 4.69, 15.7], [5.53, 0.03, 15.7], [1.65, 1.33, 16.59], [3.86, 2.85, 16.6], [5.75, 1.95, 16.78], [3.76, 4.86, 17.26], [-0.33, 4.61, 17.31], [4.47, 0.53, 18.06], [2.62, 1.77, 18.38], [2.43, 3.97, 18.57], [0.27, 2.34, 18.82], [0.49, 4.35, 19.2], [1.87, 0.14, 19.64], [4.76, 4.83, 19.71], [5.5, 0.78, 19.97], [3.64, 1.98, 20.28], [3.42, 3.92, 21.05], [1.24, 4.09, 21.12], [2.48, 0.66, 21.56], [0.48, 1.33, 21.67], [3.3, 6.0, 21.71], [4.95, 3.95, 22.66], [2.61, 2.44, 22.71], [0.6, 3.1, 22.81], [0.83, 5.86, 23.26], [4.83, 6.03, 23.32], [5.62, 1.79, 24.09], [3.76, 2.99, 24.4], [3.49, 5.13, 24.67], [1.21, 3.63, 24.74], [1.58, 5.59, 25.14], [2.75, 1.48, 25.51], [-0.32, 5.97, 25.87], [0.56, 2.01, 25.93], [4.84, 3.13, 26.34], [2.42, 5.33, 27.1], [4.49, 5.03, 27.06], [3.63, 1.65, 27.5], [5.43, 0.7, 28.19], [1.47, 2.39, 27.82], [3.73, 3.57, 28.63], [-0.21, 4.93, 28.7], [1.76, 4.23, 28.84], [1.13, 0.66, 29.12], [3.56, 1.23, 31.27], [1.78, 3.85, 31.08], [4.97, 3.84, 30.24], [0.43, 1.19, 31.18], [2.09, 12.51, 6.68], [3.18, 8.09, 7.42], [3.79, 9.96, 7.57], [1.3, 8.78, 7.45], [1.39, 10.9, 7.86], [-0.45, 11.91, 8.23], [0.29, 7.66, 9.02], [4.32, 7.79, 9.06], [-1.61, 10.64, 9.42], [2.55, 11.28, 9.58], [0.18, 9.73, 9.68], [1.88, 7.72, 10.54], [-0.49, 6.22, 10.65], [3.69, 6.83, 10.77], [3.9, 9.67, 11.17], [1.74, 9.8, 11.23], [1.51, 11.74, 12.02], [0.67, 6.76, 12.32], [0.4, 8.9, 12.59], [4.29, 7.4, 12.66], [-1.51, 9.38, 13.1], [-1.29, 11.39, 13.48], [2.73, 9.75, 13.72], [2.53, 11.95, 13.91], [1.7, 7.01, 14.23], [-0.7, 9.11, 14.98], [1.39, 8.86, 15.04], [-0.59, 11.77, 15.52], [1.3, 10.87, 15.7], [4.52, 6.21, 15.7], [0.64, 7.51, 16.59], [2.85, 9.03, 16.6], [4.74, 8.13, 16.78], [2.75, 11.05, 17.26], [-1.34, 10.79, 17.31], [3.46, 6.71, 18.06], [1.61, 7.95, 18.38], [1.42, 10.16, 18.57], [-0.74, 8.52, 18.82], [-0.52, 10.53, 19.2], [0.86, 6.32, 19.64], [3.75, 11.01, 19.71], [4.49, 6.97, 19.97], [2.63, 8.16, 20.28], [2.41, 10.1, 21.05], [0.23, 10.27, 21.12], [1.47, 6.85, 21.56], [-0.53, 7.51, 21.67], [2.29, 12.18, 21.71], [3.93, 10.14, 22.66], [1.6, 8.62, 22.71], [-0.41, 9.29, 22.81], [-0.18, 12.05, 23.26], [3.82, 12.22, 23.32], [4.61, 7.97, 24.09], [2.75, 9.17, 24.4], [2.48, 11.31, 24.67], [0.2, 9.81, 24.74], [0.54, 11.79, 25.14], [1.82, 7.58, 25.53], [-1.4, 12.2, 25.89], [-0.53, 8.18, 25.92], [3.77, 9.36, 26.33], [1.33, 11.64, 27.07], [3.42, 11.24, 27.05], [2.52, 7.9, 27.54], [4.43, 6.96, 27.93], [0.46, 8.83, 27.59], [2.7, 9.87, 28.65], [-1.27, 11.3, 28.71], [0.7, 10.53, 28.79], [0.06, 7.17, 29.16], [3.13, 6.5, 31.31], [1.39, 9.08, 31.3], [4.21, 9.5, 30.06], [-0.01, 6.43, 31.29], [4.11, 0.14, 6.68], [2.17, 14.28, 7.42], [2.77, 16.14, 7.57], [0.29, 14.97, 7.45], [0.38, 17.09, 7.86], [-1.47, 18.09, 8.23], [-0.72, 13.84, 9.02], [3.31, 13.97, 9.06], [-2.62, 16.82, 9.42], [1.54, 17.47, 9.58], [-0.83, 15.91, 9.68], [0.87, 13.91, 10.54], [-1.5, 12.41, 10.65], [2.68, 13.01, 10.77], [2.89, 15.85, 11.17], [0.73, 15.98, 11.23], [0.49, 17.92, 12.02], [-0.34, 12.94, 12.32], [-0.61, 15.08, 12.59], [3.28, 13.58, 12.66], [-2.52, 15.56, 13.1], [-2.3, 17.57, 13.48], [1.72, 15.93, 13.72], [1.52, 18.14, 13.91], [0.69, 13.19, 14.23], [-1.71, 15.29, 14.98], [0.38, 15.04, 15.04], [-1.6, 17.95, 15.52], [0.29, 17.06, 15.7], [3.51, 12.39, 15.7], [-0.37, 13.7, 16.59], [1.84, 15.21, 16.6], [3.73, 14.32, 16.78], [1.74, 17.23, 17.26], [-2.35, 16.98, 17.31], [2.44, 12.9, 18.06], [0.6, 14.14, 18.38], [0.41, 16.34, 18.57], [-1.76, 14.7, 18.82], [-1.53, 16.71, 19.2], [-0.15, 12.51, 19.64], [2.74, 17.19, 19.71], [3.48, 13.15, 19.97], [1.62, 14.35, 20.28], [1.39, 16.29, 21.05], [-0.78, 16.46, 21.12], [0.46, 13.03, 21.56], [-1.55, 13.69, 21.67], [1.28, 18.37, 21.71], [2.92, 16.32, 22.66], [0.59, 14.81, 22.71], [-1.42, 15.47, 22.81], [-1.19, 18.23, 23.26], [2.81, 18.4, 23.32], [3.6, 14.16, 24.09], [1.74, 15.35, 24.4], [1.47, 17.49, 24.67], [-0.81, 16.0, 24.74], [-0.46, 17.99, 25.15], [0.69, 13.83, 25.54], [-2.39, 18.38, 25.91], [-1.52, 14.39, 26.01], [2.76, 15.51, 26.34], [0.38, 17.99, 27.05], [2.37, 17.41, 27.06], [1.41, 14.14, 27.52], [3.13, 13.12, 28.03], [-0.63, 14.38, 28.05], [1.39, 16.04, 28.56], [-2.31, 17.07, 28.56], [-0.5, 16.34, 29.6], [-1.65, 13.22, 29.52], [2.78, 11.72, 31.29], [1.04, 14.27, 31.25], [2.62, 16.37, 30.2], [-0.32, 11.64, 31.3], [3.6, 1.14, 43.72], [3.42, 2.91, 41.49], [1.94, 2.03, 40.34], [3.55, 1.14, 39.2], [3.39, 2.91, 36.95], [3.56, 1.12, 34.68], [1.95, 2.02, 33.58], [3.34, 2.9, 32.35], [2.33, 17.04, 43.72], [5.18, 0.26, 41.49], [0.67, 17.93, 40.34], [2.28, 17.04, 39.2], [5.15, 0.26, 36.95], [2.28, 17.07, 34.65], [0.67, 17.92, 33.49], [5.08, 0.4, 32.3], [3.18, 6.44, 43.72], [3.0, 8.21, 41.49], [1.52, 7.33, 40.34], [3.13, 6.44, 39.2], [2.96, 8.21, 36.95], [3.11, 6.44, 34.73], [1.51, 7.32, 33.61], [2.89, 8.18, 32.37], [4.94, 3.79, 43.72], [4.76, 5.56, 41.49], [3.27, 4.68, 40.34], [4.89, 3.79, 39.2], [4.72, 5.56, 36.95], [4.87, 3.79, 34.66], [3.25, 4.69, 33.58], [4.65, 5.73, 32.41], [0.52, 1.14, 43.72], [0.34, 2.91, 41.49], [5.03, 2.03, 40.34], [0.46, 1.14, 39.2], [0.3, 2.91, 36.95], [0.46, 1.12, 34.68], [5.03, 2.04, 33.55], [0.42, 2.88, 32.37], [-0.76, 17.04, 43.72], [2.09, 0.26, 41.49], [-2.42, 17.93, 40.34], [-0.81, 17.04, 39.2], [2.06, 0.26, 36.95], [-0.78, 17.05, 34.66], [-2.41, 17.93, 33.52], [2.08, 0.37, 32.31], [2.75, 11.74, 43.72], [2.57, 13.51, 41.49], [1.09, 12.63, 40.34], [2.7, 11.74, 39.2], [2.54, 13.51, 36.95], [2.72, 11.74, 34.73], [1.14, 12.6, 33.61], [2.53, 13.44, 32.31], [4.51, 9.09, 43.72], [4.33, 10.86, 41.49], [2.85, 9.98, 40.34], [4.46, 9.09, 39.2], [4.29, 10.86, 36.95], [4.46, 9.09, 34.7], [2.86, 9.97, 33.62], [4.31, 10.98, 32.45], [0.09, 6.44, 43.72], [-0.09, 8.21, 41.49], [4.61, 7.33, 40.34], [0.04, 6.44, 39.2], [-0.13, 8.21, 36.95], [0.03, 6.42, 34.72], [4.6, 7.35, 33.61], [-0.01, 8.18, 32.4], [1.85, 3.79, 43.72], [1.67, 5.56, 41.49], [0.19, 4.68, 40.34], [1.8, 3.79, 39.2], [1.63, 5.56, 36.95], [1.78, 3.8, 34.7], [0.18, 4.67, 33.56], [1.64, 5.56, 32.32], [-2.09, 14.39, 43.72], [-2.27, 16.16, 41.49], [2.42, 15.28, 40.34], [-2.14, 14.39, 39.2], [-2.31, 16.16, 36.95], [-2.12, 14.38, 34.68], [2.47, 15.26, 33.57], [-2.18, 16.16, 32.5], [-0.34, 11.74, 43.72], [-0.52, 13.51, 41.49], [-2.0, 12.63, 40.34], [-0.39, 11.74, 39.2], [-0.55, 13.51, 36.95], [-0.35, 11.73, 34.74], [-1.96, 12.63, 33.6], [-0.36, 13.4, 32.36], [1.42, 9.09, 43.72], [1.24, 10.86, 41.49], [-0.24, 9.98, 40.34], [1.37, 9.09, 39.2], [1.21, 10.86, 36.95], [1.37, 9.1, 34.74], [-0.22, 9.96, 33.6], [1.25, 10.82, 32.33], [1.0, 14.39, 43.72], [0.82, 16.16, 41.49], [-0.66, 15.28, 40.34], [0.95, 14.39, 39.2], [0.78, 16.16, 36.95], [0.98, 14.39, 34.72], [-0.61, 15.23, 33.55], [0.87, 15.99, 32.39]], "relaxed_positions_A": [[3.1, 6.32, 6.68], [4.19, 1.91, 7.42], [4.8, 3.78, 7.57], [2.31, 2.6, 7.45], [2.4, 4.72, 7.86], [0.56, 5.73, 8.23], [1.3, 1.47, 9.02], [5.33, 1.6, 9.06], [-0.6, 4.45, 9.42], [3.56, 5.1, 9.58], [1.19, 3.54, 9.68], [2.89, 1.54, 10.54], [0.52, 0.04, 10.65], [4.7, 0.65, 10.77], [4.91, 3.48, 11.17], [2.75, 3.62, 11.23], [2.52, 5.56, 12.02], [1.68, 0.57, 12.32], [1.41, 2.71, 12.59], [5.31, 1.21, 12.66], [-0.5, 3.19, 13.1], [-0.28, 5.2, 13.48], [3.74, 3.56, 13.72], [3.54, 5.77, 13.91], [2.71, 0.82, 14.23], [0.32, 2.93, 14.98], [2.4, 2.67, 15.04], [0.42, 5.59, 15.52], [2.31, 4.69, 15.7], [5.53, 0.03, 15.7], [1.65, 1.33, 16.59], [3.86, 2.85, 16.6], [5.75, 1.95, 16.78], [3.76, 4.86, 17.26], [-0.33, 4.61, 17.31], [4.47, 0.53, 18.06], [2.62, 1.77, 18.38], [2.43, 3.97, 18.57], [0.27, 2.34, 18.82], [0.49, 4.35, 19.2], [1.87, 0.14, 19.64], [4.76, 4.83, 19.71], [5.5, 0.78, 19.97], [3.64, 1.98, 20.28], [3.42, 3.92, 21.05], [1.24, 4.09, 21.12], [2.48, 0.66, 21.56], [0.48, 1.33, 21.67], [3.3, 6.0, 21.71], [4.95, 3.95, 22.66], [2.61, 2.44, 22.71], [0.6, 3.1, 22.81], [0.83, 5.86, 23.26], [4.83, 6.03, 23.32], [5.62, 1.79, 24.09], [3.76, 2.99, 24.4], [3.49, 5.13, 24.67], [1.21, 3.63, 24.74], [1.59, 5.6, 25.15], [2.75, 1.48, 25.52], [-0.33, 5.92, 25.77], [0.54, 2.02, 25.95], [4.82, 3.13, 26.33], [2.42, 5.26, 27.06], [4.5, 5.03, 27.03], [3.6, 1.67, 27.53], [5.43, 0.74, 28.15], [1.44, 2.42, 27.83], [3.72, 3.59, 28.65], [-0.23, 4.99, 28.68], [1.75, 4.29, 28.85], [1.11, 0.71, 29.16], [3.56, 1.26, 31.29], [1.77, 3.9, 31.1], [4.98, 3.87, 30.23], [0.42, 1.26, 31.17], [2.09, 12.51, 6.68], [3.18, 8.09, 7.42], [3.79, 9.96, 7.57], [1.3, 8.78, 7.45], [1.39, 10.9, 7.86], [-0.45, 11.91, 8.23], [0.29, 7.66, 9.02], [4.32, 7.79, 9.06], [-1.61, 10.64, 9.42], [2.55, 11.28, 9.58], [0.18, 9.73, 9.68], [1.88, 7.72, 10.54], [-0.49, 6.22, 10.65], [3.69, 6.83, 10.77], [3.9, 9.67, 11.17], [1.74, 9.8, 11.23], [1.51, 11.74, 12.02], [0.67, 6.76, 12.32], [0.4, 8.9, 12.59], [4.29, 7.4, 12.66], [-1.51, 9.38, 13.1], [-1.29, 11.39, 13.48], [2.73, 9.75, 13.72], [2.53, 11.95, 13.91], [1.7, 7.01, 14.23], [-0.7, 9.11, 14.98], [1.39, 8.86, 15.04], [-0.59, 11.77, 15.52], [1.3, 10.87, 15.7], [4.52, 6.21, 15.7], [0.64, 7.51, 16.59], [2.85, 9.03, 16.6], [4.74, 8.13, 16.78], [2.75, 11.05, 17.26], [-1.34, 10.79, 17.31], [3.46, 6.71, 18.06], [1.61, 7.95, 18.38], [1.42, 10.16, 18.57], [-0.74, 8.52, 18.82], [-0.52, 10.53, 19.2], [0.86, 6.32, 19.64], [3.75, 11.01, 19.71], [4.49, 6.97, 19.97], [2.63, 8.16, 20.28], [2.41, 10.1, 21.05], [0.23, 10.27, 21.12], [1.47, 6.85, 21.56], [-0.53, 7.51, 21.67], [2.29, 12.18, 21.71], [3.93, 10.14, 22.66], [1.6, 8.62, 22.71], [-0.41, 9.29, 22.81], [-0.18, 12.05, 23.26], [3.82, 12.22, 23.32], [4.61, 7.97, 24.09], [2.75, 9.17, 24.4], [2.48, 11.31, 24.67], [0.2, 9.81, 24.74], [0.55, 11.78, 25.16], [1.81, 7.58, 25.54], [-1.38, 12.2, 25.91], [-0.58, 8.17, 25.96], [3.73, 9.39, 26.33], [1.38, 11.68, 27.09], [3.47, 11.23, 27.14], [2.47, 7.9, 27.58], [4.44, 7.0, 27.68], [0.46, 8.93, 27.55], [2.73, 9.9, 28.71], [-1.22, 11.3, 28.75], [0.75, 10.58, 28.81], [-0.01, 7.31, 29.17], [3.17, 6.53, 31.34], [1.38, 9.11, 31.32], [4.24, 9.39, 30.12], [0.04, 6.46, 31.33], [4.11, 0.14, 6.68], [2.17, 14.28, 7.42], [2.77, 16.14, 7.57], [0.29, 14.97, 7.45], [0.38, 17.09, 7.86], [-1.47, 18.09, 8.23], [-0.72, 13.84, 9.02], [3.31, 13.97, 9.06], [-2.62, 16.82, 9.42], [1.54, 17.47, 9.58], [-0.83, 15.91, 9.68], [0.87, 13.91, 10.54], [-1.5, 12.41, 10.65], [2.68, 13.01, 10.77], [2.89, 15.85, 11.17], [0.73, 15.98, 11.23], [0.49, 17.92, 12.02], [-0.34, 12.94, 12.32], [-0.61, 15.08, 12.59], [3.28, 13.58, 12.66], [-2.52, 15.56, 13.1], [-2.3, 17.57, 13.48], [1.72, 15.93, 13.72], [1.52, 18.14, 13.91], [0.69, 13.19, 14.23], [-1.71, 15.29, 14.98], [0.38, 15.04, 15.04], [-1.6, 17.95, 15.52], [0.29, 17.06, 15.7], [3.51, 12.39, 15.7], [-0.37, 13.7, 16.59], [1.84, 15.21, 16.6], [3.73, 14.32, 16.78], [1.74, 17.23, 17.26], [-2.35, 16.98, 17.31], [2.44, 12.9, 18.06], [0.6, 14.14, 18.38], [0.41, 16.34, 18.57], [-1.76, 14.7, 18.82], [-1.53, 16.71, 19.2], [-0.15, 12.51, 19.64], [2.74, 17.19, 19.71], [3.48, 13.15, 19.97], [1.62, 14.35, 20.28], [1.39, 16.29, 21.05], [-0.78, 16.46, 21.12], [0.46, 13.03, 21.56], [-1.55, 13.69, 21.67], [1.28, 18.37, 21.71], [2.92, 16.32, 22.66], [0.59, 14.81, 22.71], [-1.42, 15.47, 22.81], [-1.19, 18.23, 23.26], [2.81, 18.4, 23.32], [3.6, 14.16, 24.09], [1.74, 15.35, 24.4], [1.47, 17.49, 24.67], [-0.81, 16.0, 24.74], [-0.46, 17.99, 25.17], [0.7, 13.83, 25.54], [-2.4, 18.38, 25.87], [-1.51, 14.39, 26.03], [2.77, 15.52, 26.33], [0.39, 17.96, 27.06], [2.38, 17.41, 27.07], [1.45, 14.12, 27.52], [3.18, 13.13, 28.1], [-0.61, 14.42, 28.08], [1.46, 16.04, 28.55], [-2.27, 17.14, 28.51], [-0.46, 16.34, 29.53], [-1.59, 13.23, 29.59], [2.77, 11.76, 31.33], [1.06, 14.3, 31.28], [2.7, 16.37, 30.19], [-0.28, 11.62, 31.33], [3.58, 1.16, 43.76], [3.4, 2.93, 41.52], [1.92, 2.05, 40.37], [3.53, 1.16, 39.23], [3.37, 2.93, 36.98], [3.56, 1.15, 34.73], [1.95, 2.05, 33.6], [3.34, 2.92, 32.39], [2.31, 17.06, 43.76], [5.16, 0.28, 41.52], [0.65, 17.95, 40.37], [2.26, 17.06, 39.23], [5.12, 0.28, 36.98], [2.28, 17.1, 34.66], [0.68, 17.96, 33.5], [5.08, 0.44, 32.3], [3.16, 6.46, 43.76], [2.98, 8.23, 41.52], [1.5, 7.35, 40.37], [3.11, 6.46, 39.23], [2.94, 8.23, 36.98], [3.12, 6.45, 34.78], [1.52, 7.35, 33.65], [2.9, 8.21, 32.43], [4.91, 3.81, 43.76], [4.73, 5.58, 41.52], [3.25, 4.7, 40.37], [4.86, 3.81, 39.23], [4.7, 5.58, 36.98], [4.88, 3.82, 34.67], [3.27, 4.71, 33.59], [4.66, 5.79, 32.42], [0.49, 1.16, 43.76], [0.31, 2.93, 41.52], [5.01, 2.05, 40.37], [0.44, 1.16, 39.23], [0.28, 2.93, 36.98], [0.47, 1.14, 34.71], [5.04, 2.07, 33.56], [0.44, 2.92, 32.41], [-0.78, 17.06, 43.76], [2.07, 0.28, 41.52], [-2.44, 17.95, 40.37], [-0.83, 17.06, 39.23], [2.03, 0.28, 36.98], [-0.77, 17.08, 34.68], [-2.41, 17.97, 33.53], [2.1, 0.4, 32.36], [2.73, 11.76, 43.76], [2.55, 13.53, 41.52], [1.07, 12.65, 40.37], [2.68, 11.76, 39.23], [2.52, 13.53, 36.98], [2.73, 11.76, 34.78], [1.15, 12.62, 33.63], [2.53, 13.44, 32.36], [4.49, 9.11, 43.76], [4.31, 10.88, 41.52], [2.83, 10.0, 40.37], [4.44, 9.11, 39.23], [4.27, 10.88, 36.98], [4.47, 9.12, 34.73], [2.87, 9.99, 33.65], [4.3, 11.0, 32.45], [0.07, 6.46, 43.76], [-0.11, 8.23, 41.52], [4.58, 7.35, 40.37], [0.02, 6.46, 39.23], [-0.15, 8.23, 36.98], [0.05, 6.44, 34.78], [4.6, 7.38, 33.64], [0.04, 8.19, 32.47], [1.83, 3.81, 43.76], [1.65, 5.58, 41.52], [0.16, 4.7, 40.37], [1.77, 3.81, 39.23], [1.61, 5.58, 36.98], [1.8, 3.83, 34.73], [0.19, 4.7, 33.58], [1.65, 5.6, 32.34], [-2.11, 14.41, 43.76], [-2.29, 16.18, 41.52], [2.4, 15.3, 40.37], [-2.17, 14.41, 39.23], [-2.33, 16.18, 36.98], [-2.11, 14.41, 34.7], [2.49, 15.29, 33.58], [-2.17, 16.19, 32.51], [-0.36, 11.76, 43.76], [-0.54, 13.53, 41.52], [-2.02, 12.65, 40.37], [-0.41, 11.76, 39.23], [-0.57, 13.53, 36.98], [-0.33, 11.75, 34.78], [-1.95, 12.65, 33.61], [-0.33, 13.4, 32.4], [1.4, 9.11, 43.76], [1.22, 10.88, 41.52], [-0.26, 10.0, 40.37], [1.35, 9.11, 39.23], [1.18, 10.88, 36.98], [1.39, 9.13, 34.79], [-0.22, 9.98, 33.64], [1.25, 10.83, 32.37], [0.97, 14.41, 43.76], [0.79, 16.18, 41.52], [-0.69, 15.3, 40.37], [0.92, 14.41, 39.23], [0.76, 16.18, 36.98], [0.99, 14.43, 34.76], [-0.6, 15.25, 33.55], [0.88, 16.0, 32.4]], "largest_force_eV_per_A": 0.077}, "notes_on_the_results": {"warnings": ["In₄Sn₃O₁₂'s bare levels, and so the dipole, are those of its partly filled plane, and may be far from a real surface's. So may the line-up, where the crystals hardly bond.", "The Fermi level has reached r²SCAN's own conduction band, whose carriers hold it back, so the barriers are less sure. The edges are read just behind the relaxed atoms.", "A negative barrier's size isn't reliable, since the edges were corrected after the charge had settled, and the k-mesh misses the band's extremum. It means that there is little or no barrier, and that the other is about the gap.", "The joined cell has rearranged, moving an atom of O in In₄Sn₃O₁₂ by 3.2 Å, and another search could end elsewhere.", "The crystals have begun to react or mix, and the values include that. These atoms have lost at least half of their shortest bonds to their own crystal, and are bonded to the other: 7 O of In₄Sn₃O₁₂ (from In to Ti), 1 Sn of In₄Sn₃O₁₂ (from O to Ti) and 2 O of In₄Sn₃O₁₂ (from Sn to Ti)."]}, "run_times": ["structure search with the learned potential PET-MAD and D3 (340 atoms): 2,606 s on 16 vCPUs (AMD EPYC).", "r²SCAN+rVV10 potentials and edges of a bulk crystal in our DFT code (38 atoms): 14 s on 16 vCPUs (AMD EPYC).", "HSE06 band edges of a bulk crystal in our DFT code (38 atoms): 17 s on 60 vCPUs (AMD EPYC).", "r²SCAN+rVV10 relaxation of a slab in our DFT code, 3 runs (340 atoms): 1,154 to 2,580 s each on 60 vCPUs (AMD EPYC, Intel Xeon).", "r²SCAN+rVV10 single point of a slab in our DFT code, 6 runs (228 to 340 atoms): 178 to 892 s each on 60 vCPUs (AMD EPYC, Intel Xeon).", "r²SCAN+rVV10 relaxation of a slab in our DFT code, 4 runs (112 to 228 atoms): 200 to 650 s each on 16 vCPUs (AMD EPYC, Intel Xeon).", "r²SCAN+rVV10 single point of a slab in our DFT code (112 atoms): 133 s on 16 vCPUs (AMD EPYC)."]}